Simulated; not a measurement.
{"material": "Fm-3m GeTe(100) on I4/m Ga₂Te₅(121)", "family": "junctions of semiconductors and insulators", "design": {"substrate": "Ga2Te5", "film": "GeTe Fm-3m", "fit": 1}, "method": "One abrupt interface between two stoichiometric slabs in vacuum, at 0 K, with the film strained to the substrate. Indices are on the axes of each space group's standard setting. Each crystal was relaxed beforehand in r²SCAN+rVV10 in VASP. The learned potential PET-MAD ranked its faces and endings, and with D3 chose the arrangement, and but for magnetic metals and some other magnets set the film's thinning and inner displacements and each slab's far face, which DFT holds as they are. r²SCAN+rVV10 in our DFT code (PAW, 480 eV, dipole correction) relaxed up to 6 Å on each side of the interface, and the same atoms of each slab alone, for up to three pairs of endings. The values are those of the pair with the highest work of separation less the cost of its two cuts, which is the potential's less what the bare slabs gain in DFT. Band edges are those of the unstrained bulk crystals in HSE06, plus any spin–orbit shift from r²SCAN in VASP, lined up by the atoms' potentials in each slab's middle, and followed to the interface along any field there.", "check_against_measurements": {"summary": "The valence offsets were compared with published measurements on 103 pairs, whatever face was measured, and the conduction offsets on 40, many of them derived from measured gaps. They were 0.91 and 0.93 eV off (root mean square). Half of the valence offsets were within 0.38 eV, but 19 missed by over 1 eV, and the worst by 3.9 eV. Sorted afterwards, those with a face that is said to be made neutral by a partly filled plane, or with a warning of a field, did no better than predicting no change, and those with a gap of over 6 eV were about 1.2 eV off. The work and the dipole are unchecked. About a fifth of the library was added after this comparison: most of its magnets, ordered alloys and semimetals, every crystal of over 24 atoms, and those with Pr, Nd or a noble gas.", "properties": {"valence offset": {"bar": "missed, with a mean error in a change of 0.92 eV, against a bar of 0.35 and 1.76 for predicting no change", "least_change_taken_as_resolved": "0.95 eV"}, "conduction offset": {"bar": "missed, with a mean error in a change of 0.70 eV, against a bar of 0.35 and 1.42 for predicting no change", "least_change_taken_as_resolved": "0.95 eV"}}}, "known_limit": "Our DFT code often warns that a k-mesh, which is shifted off Γ, lacks the crystal's symmetry. For 107 bulk crystals with that warning, the HSE06 gaps were within 0.1 eV of VASP's. Its effect on the slabs is untested.", "warnings": ["Spin–orbit coupling may close or invert GeTe's gap, which these edges don't allow for, so they may be out by a few tenths of an eV.", "Nothing tests how far the two crystals would react in time, or whether this interface could be grown. Other faces, endings or oxygen contents can give very different values."], "caution": "Some of these results are doubtful; see the notes after them.", "substrate": {"formula": "Ga2Te5", "space_group": "I4/m", "lattice_lengths_A": [8.016, 8.016, 6.861], "face": "(121)", "cells_in_the_ending": 1, "outer_planes_before_relaxing": "Ga, Te at 0.3 Å, Te₃ at 0.8 Å, Te at 1.3 Å", "on_the_relaxed_bare_face": "each element's outermost atom lies at a depth of 0.0 Å for Te and 0.7 Å for Ga", "hse06_gap_eV": 1.5, "r2scan_rvv10_gap_without_spin_orbit_coupling_eV": 1.18, "spin_orbit_coupling_included": true, "bare_ionisation_energy_eV": 5.74, "bare_electron_affinity_eV": 4.24}, "film": {"formula": "GeTe", "space_group": "Fm-3m", "lattice_lengths_A": [5.945, 5.945, 5.945], "face": "(100)", "cells_in_the_ending": 1, "outer_planes_before_relaxing": "GeTe, GeTe at 3.0 Å", "on_the_relaxed_bare_face": "each element's outermost atom lies at a depth of 0.0 Å for Te and 0.2 Å for Ge", "note": "The lattice lengths are the unstrained crystal's, and the bare levels the strained film's.", "hse06_gap_eV": 0.28, "r2scan_rvv10_gap_without_spin_orbit_coupling_eV": 0.12, "spin_orbit_coupling_included": true, "bare_ionisation_energy_eV": 4.27, "bare_electron_affinity_eV": 3.99}, "fit": "8 cells of GeTe(100) on 2 of Ga₂Te₅(121), with [010] along [11-3], in 138.8 Å² and 226 atoms; the film is strained by −0.3% and −1.5% in the plane and +0.2% along its normal", "values": {"valence_offset_eV": 0.71, "conduction_offset_eV": -0.51, "work_of_separation_J_per_m2": 0.44, "shortest_distance_across_A": 2.55, "interface_dipole_eV": -0.76, "alignment": "straddling (type I), with the lower conduction edge in GeTe and the higher valence edge in GeTe"}, "standard_errors": {}, "definitions": {"valence_offset_eV": "The film's valence edge less the substrate's.", "conduction_offset_eV": "The film's conduction edge less the substrate's.", "work_of_separation_J_per_m2": "The energy to part the interface into two relaxed slabs, with the film still strained.", "shortest_distance_across_A": "The shortest distance between an atom of the substrate and one of the film.", "interface_dipole_eV": "How far joining raises the film's levels against the substrate's, from where a common vacuum level puts them."}, "search": ["the learned potential PET-MAD, with D3's dispersion, relaxed 32 placings, and has a work of separation of 0.46 J/m² for this one", "Ga₂Te₅ ends, before relaxing and in one cell of its face, in Ga, Te at 0.3 Å, Te₃ at 0.8 Å, Te at 1.3 Å", "GeTe ends, before relaxing and in one cell of its face, in GeTe, GeTe at 3.0 Å"], "other_endings": [], "bonding": "shortest distance across 2.55 Å (Ge–Ga, the film's atom first); contacts within 1.17 times their covalent radii and 0.7 Å of both atoms' shortest: Ge–Ga 0.7 per nm² at 2.55 Å, Ge–Te 2.9 per nm² at 2.75–2.90 Å, Te–Ga 0.7 per nm² at 2.78 Å", "structure": {"cell_A": [[-5.329, 10.472, 0.0], [-7.922, -10.472, 0.0], [0.0, 0.0, 57.6]], "symbols": "Ga Te Te Te Te Te Ga Ga Te Te Te Te Te Ga Ga Te Te Te Te Te Ga Ga Te Te Te Te Te Ga Ga Te Te Te Te Te Ga Ga Te Te Te Te Te Ga Ga Te Te Te Te Te Ga Ga Te Te Te Te Te Ga Ga Te Te Te Te Te Ga Ga Te Te Te Te Te Ga Ga Te Te Te Te Te Ga Ga Te Te Te Te Te Ga Ga Te Te Te Te Te Ga Ga Te Te Te Te Te Ga Ge Te Ge Te Ge Te Ge Te Ge Te Ge Te Ge Te Ge Te Ge Te Ge Te Ge Te Ge Te Ge Te Ge Te Ge Te Ge Te Ge Te Ge Te Ge Te Ge Te Ge Te Ge Te Ge Te Ge Te Ge Te Ge Te Ge Te Ge Te Ge Te Ge Te Ge Te Ge Te Ge Te Ge Te Ge Te Ge Te Ge Te Ge Te Ge Te Ge Te Ge Te Ge Te Ge Te Ge Te Ge Te Ge Te Ge Te Ge Te Ge Te Ge Te Ge Te Ge Te Ge Te Ge Te Ge Te Ge Te Ge Te Ge Te Ge Te Ge Te Ge Te Ge Te Ge Te Ge Te", "substrate_atoms": 98, "positions_from_the_learned_potential_A": [[-8.05, -5.01, 7.58], [-10.44, -4.46, 6.87], [-3.81, 0.03, 7.3], [-0.94, 1.81, 7.63], [-5.25, 3.42, 7.44], [-5.69, 7.82, 7.96], [-9.64, -2.3, 8.12], [-4.53, 0.23, 9.77], [-0.58, 0.56, 10.09], [-8.65, -5.49, 10.53], [-4.85, 6.8, 10.69], [-10.28, -2.06, 10.73], [-3.79, 2.4, 11.12], [-7.68, -7.74, 11.44], [-9.46, -5.27, 13.03], [-4.15, 5.51, 13.33], [-12.2, -0.51, 13.69], [-3.07, 1.2, 13.82], [-8.5, -7.56, 13.95], [-8.62, -3.11, 14.31], [-11.23, -2.8, 14.62], [-13.01, -0.33, 16.2], [-9.0, -0.02, 16.51], [-2.5, 4.42, 16.87], [-7.92, -4.34, 17.0], [-4.13, 7.85, 17.13], [-5.55, 1.82, 17.49], [-1.54, 2.13, 17.79], [-3.31, 4.6, 19.38], [-5.92, 4.91, 19.68], [-7.35, -1.11, 20.05], [-4.85, 0.6, 20.18], [-2.35, 2.32, 20.3], [-10.4, -3.71, 20.67], [-5.09, 7.07, 20.97], [-8.24, -0.94, 22.53], [-10.81, -0.58, 22.93], [-4.3, 3.76, 23.16], [-9.74, -4.94, 23.29], [-7.27, -3.21, 23.45], [-0.69, 1.26, 23.82], [-3.28, 1.51, 24.12], [-5.08, 3.99, 25.66], [-8.88, -6.05, 26.09], [-9.38, -1.53, 26.81], [-6.9, 0.14, 26.52], [-4.2, 1.7, 26.62], [-4.12, 6.21, 26.7], [-8.09, -3.77, 27.13], [-6.76, 5.46, 7.58], [-3.81, -4.46, 6.87], [-10.44, 0.03, 7.3], [-7.57, 1.81, 7.63], [-6.55, -7.05, 7.44], [-6.99, -2.65, 7.96], [-3.02, -2.3, 8.12], [-11.16, 0.23, 9.77], [-7.21, 0.56, 10.09], [-7.35, 4.99, 10.53], [-6.14, -3.67, 10.69], [-3.65, -2.06, 10.73], [-10.42, 2.4, 11.12], [-6.39, 2.73, 11.44], [-8.16, 5.2, 13.03], [-5.44, -4.96, 13.33], [-5.57, -0.51, 13.69], [-9.7, 1.2, 13.82], [-7.2, 2.92, 13.95], [-7.33, 7.36, 14.31], [-4.61, -2.8, 14.62], [-6.39, -0.33, 16.2], [-2.37, -0.02, 16.51], [-9.12, 4.42, 16.87], [-6.63, 6.14, 17.0], [-5.42, -2.62, 17.13], [-6.85, -8.65, 17.49], [-8.16, 2.13, 17.79], [-4.61, -5.87, 19.38], [-7.22, -5.56, 19.68], [-6.05, 9.36, 20.05], [-11.47, 0.6, 20.18], [-8.98, 2.32, 20.3], [-3.77, -3.71, 20.67], [-6.39, -3.4, 20.97], [-1.51, -0.89, 22.57], [-4.13, -0.66, 22.87], [-5.57, -6.56, 23.22], [-8.35, 5.56, 23.34], [-5.88, 7.29, 23.46], [-7.37, 1.2, 23.9], [-10.02, 1.62, 24.19], [-6.25, -6.26, 25.79], [-7.65, 4.36, 26.04], [-2.49, -1.73, 26.35], [-0.22, -0.14, 26.77], [-10.72, 1.93, 26.68], [-5.49, -3.8, 26.66], [-6.72, 6.55, 27.23], [-9.21, -7.91, 50.53], [-6.65, -6.84, 50.73], [-6.59, -6.68, 47.88], [-1.37, 2.34, 47.76], [-1.34, 2.42, 44.75], [-6.62, -6.75, 44.75], [-6.62, -6.75, 41.77], [-1.34, 2.42, 41.77], [-1.34, 2.42, 38.79], [-6.62, -6.75, 38.79], [-6.62, -6.75, 35.82], [-1.34, 2.42, 35.82], [-1.51, 2.44, 32.64], [-6.57, -6.79, 32.74], [-6.9, -6.81, 29.91], [-1.41, 2.46, 29.84], [-5.27, 3.87, 50.53], [-2.71, 4.94, 50.73], [-2.65, 5.1, 47.88], [-5.35, 3.65, 47.76], [-5.32, 3.73, 44.75], [-2.67, 5.03, 44.75], [-2.67, 5.03, 41.77], [-5.32, 3.73, 41.77], [-5.32, 3.73, 38.79], [-2.67, 5.03, 38.79], [-2.67, 5.03, 35.82], [-5.32, 3.73, 35.82], [-5.46, 3.79, 32.67], [-2.65, 5.03, 32.89], [-3.2, 5.26, 29.17], [-5.46, 3.9, 29.84], [-11.87, -2.68, 50.53], [-9.32, -1.6, 50.73], [-9.26, -1.44, 47.88], [-4.03, 7.58, 47.76], [-4.01, 7.65, 44.75], [-9.28, -1.51, 44.75], [-9.28, -1.51, 41.77], [-4.01, 7.65, 41.77], [-4.01, 7.65, 38.79], [-9.28, -1.51, 38.79], [-9.28, -1.51, 35.82], [-4.01, 7.65, 35.82], [-4.15, 7.67, 32.76], [-9.24, -1.55, 32.89], [-9.53, -1.54, 29.7], [-4.1, 7.74, 29.99], [-2.6, -1.37, 50.53], [-5.38, 10.18, 50.73], [-5.32, 10.34, 47.88], [-2.68, -1.58, 47.76], [-2.66, -1.51, 44.75], [-5.34, 10.27, 44.75], [-5.34, 10.27, 41.77], [-2.66, -1.51, 41.77], [-2.66, -1.51, 38.79], [-5.34, 10.27, 38.79], [-5.34, 10.27, 35.82], [-2.66, -1.51, 35.82], [-2.79, -1.5, 32.73], [-5.32, 10.26, 32.92], [-0.34, -0.09, 29.55], [-2.73, -1.43, 29.96], [-6.58, -0.06, 50.53], [-4.03, 1.02, 50.73], [-3.97, 1.17, 47.88], [-6.66, -0.28, 47.76], [-6.63, -0.2, 44.75], [-3.99, 1.11, 44.75], [-3.99, 1.11, 41.77], [-6.63, -0.2, 41.77], [-6.63, -0.2, 38.79], [-3.99, 1.11, 38.79], [-3.99, 1.11, 35.82], [-6.63, -0.2, 35.82], [-6.73, -0.37, 32.77], [-4.0, 1.16, 32.8], [-4.22, 1.0, 29.94], [-6.67, -0.28, 29.87], [-9.25, 5.17, 50.53], [-6.69, 6.25, 50.73], [-6.63, 6.41, 47.88], [-9.33, 4.96, 47.76], [-9.3, 5.03, 44.75], [-6.65, 6.34, 44.75], [-6.65, 6.34, 41.77], [-9.3, 5.03, 41.77], [-9.3, 5.03, 38.79], [-6.65, 6.34, 38.79], [-6.65, 6.34, 35.82], [-9.3, 5.03, 35.82], [-9.37, 4.97, 32.68], [-6.65, 6.41, 32.91], [-6.91, 6.27, 29.72], [-9.28, 5.0, 29.89], [-7.9, -3.99, 50.53], [-5.34, -2.91, 50.73], [-5.28, -2.75, 47.88], [-7.98, -4.2, 47.76], [-7.95, -4.13, 44.75], [-5.3, -2.82, 44.75], [-5.3, -2.82, 41.77], [-7.95, -4.13, 41.77], [-7.95, -4.13, 38.79], [-5.3, -2.82, 38.79], [-5.3, -2.82, 35.82], [-7.95, -4.13, 35.82], [-8.13, -4.13, 32.89], [-5.27, -2.79, 32.87], [-5.4, -3.2, 29.45], [-7.97, -4.2, 29.86], [-10.56, 1.25, 50.53], [-8.01, 2.32, 50.73], [-7.94, 2.48, 47.88], [-10.64, 1.03, 47.76], [-10.61, 1.11, 44.75], [-7.97, 2.42, 44.75], [-7.97, 2.42, 41.77], [-10.61, 1.11, 41.77], [-10.61, 1.11, 38.79], [-7.97, 2.42, 38.79], [-7.97, 2.42, 35.82], [-10.61, 1.11, 35.82], [-10.78, 1.03, 32.77], [-7.94, 2.45, 32.75], [-8.13, 2.11, 29.91], [-10.65, 0.95, 30.02]], "relaxed_positions_A": [[-8.05, -5.01, 7.58], [-10.44, -4.46, 6.87], [-3.81, 0.03, 7.3], [-0.94, 1.81, 7.63], [-5.25, 3.42, 7.44], [-5.69, 7.82, 7.96], [-9.64, -2.3, 8.12], [-4.53, 0.23, 9.77], [-0.58, 0.56, 10.09], [-8.65, -5.49, 10.53], [-4.85, 6.8, 10.69], [-10.28, -2.06, 10.73], [-3.79, 2.4, 11.12], [-7.68, -7.74, 11.44], [-9.46, -5.27, 13.03], [-4.15, 5.51, 13.33], [-12.2, -0.51, 13.69], [-3.07, 1.2, 13.82], [-8.5, -7.56, 13.95], [-8.62, -3.11, 14.31], [-11.23, -2.8, 14.62], [-13.01, -0.33, 16.2], [-9.0, -0.02, 16.51], [-2.5, 4.42, 16.87], [-7.92, -4.34, 17.0], [-4.13, 7.85, 17.13], [-5.55, 1.82, 17.49], [-1.54, 2.13, 17.79], [-3.31, 4.6, 19.38], [-5.92, 4.91, 19.68], [-7.35, -1.11, 20.05], [-4.85, 0.6, 20.18], [-2.35, 2.32, 20.3], [-10.4, -3.71, 20.67], [-5.09, 7.07, 20.97], [-8.22, -0.93, 22.54], [-10.8, -0.56, 22.92], [-4.3, 3.77, 23.17], [-9.74, -4.94, 23.29], [-7.28, -3.21, 23.45], [-0.69, 1.32, 23.73], [-3.25, 1.53, 24.12], [-5.07, 3.97, 25.69], [-8.87, -6.06, 26.08], [-9.37, -1.54, 26.83], [-6.9, 0.14, 26.57], [-4.17, 1.68, 26.64], [-4.11, 6.18, 26.75], [-8.08, -3.79, 27.14], [-6.76, 5.46, 7.58], [-3.81, -4.46, 6.87], [-10.44, 0.03, 7.3], [-7.57, 1.81, 7.63], [-6.55, -7.05, 7.44], [-6.99, -2.65, 7.96], [-3.02, -2.3, 8.12], [-11.16, 0.23, 9.77], [-7.21, 0.56, 10.09], [-7.35, 4.99, 10.53], [-6.14, -3.67, 10.69], [-3.65, -2.06, 10.73], [-10.42, 2.4, 11.12], [-6.39, 2.73, 11.44], [-8.16, 5.2, 13.03], [-5.44, -4.96, 13.33], [-5.57, -0.51, 13.69], [-9.7, 1.2, 13.82], [-7.2, 2.92, 13.95], [-7.33, 7.36, 14.31], [-4.61, -2.8, 14.62], [-6.39, -0.33, 16.2], [-2.37, -0.02, 16.51], [-9.12, 4.42, 16.87], [-6.63, 6.14, 17.0], [-5.42, -2.62, 17.13], [-6.85, -8.65, 17.49], [-8.16, 2.13, 17.79], [-4.61, -5.87, 19.38], [-7.22, -5.56, 19.68], [-6.05, 9.36, 20.05], [-11.47, 0.6, 20.18], [-8.98, 2.32, 20.3], [-3.77, -3.71, 20.67], [-6.39, -3.4, 20.97], [-1.5, -0.87, 22.57], [-4.13, -0.64, 22.87], [-5.55, -6.55, 23.22], [-8.35, 5.57, 23.34], [-5.87, 7.29, 23.46], [-7.35, 1.19, 23.93], [-10.01, 1.63, 24.21], [-6.24, -6.25, 25.78], [-7.64, 4.34, 26.04], [-2.42, -1.76, 26.36], [-0.21, -0.13, 26.82], [-10.71, 1.95, 26.7], [-5.48, -3.81, 26.7], [-6.71, 6.51, 27.25], [-9.17, -7.93, 50.53], [-6.61, -6.85, 50.73], [-6.55, -6.7, 47.88], [-1.33, 2.33, 47.76], [-1.3, 2.4, 44.75], [-6.57, -6.76, 44.75], [-6.57, -6.76, 41.77], [-1.3, 2.4, 41.77], [-1.3, 2.4, 38.8], [-6.57, -6.76, 38.8], [-6.57, -6.76, 35.82], [-1.3, 2.4, 35.82], [-1.48, 2.38, 32.64], [-6.58, -6.8, 32.74], [-6.9, -6.85, 29.94], [-1.42, 2.4, 29.85], [-5.22, 3.85, 50.53], [-2.67, 4.93, 50.73], [-2.61, 5.08, 47.88], [-5.31, 3.64, 47.76], [-5.28, 3.71, 44.75], [-2.63, 5.02, 44.75], [-2.63, 5.02, 41.77], [-5.28, 3.71, 41.77], [-5.28, 3.71, 38.8], [-2.63, 5.02, 38.8], [-2.63, 5.02, 35.82], [-5.28, 3.71, 35.82], [-5.46, 3.76, 32.66], [-2.65, 5.0, 32.87], [-3.2, 5.22, 29.21], [-5.49, 3.84, 29.85], [-11.83, -2.69, 50.53], [-9.28, -1.62, 50.73], [-9.22, -1.46, 47.88], [-3.99, 7.56, 47.76], [-3.96, 7.64, 44.75], [-9.24, -1.53, 44.75], [-9.24, -1.53, 41.77], [-3.96, 7.64, 41.77], [-3.96, 7.64, 38.8], [-9.24, -1.53, 38.8], [-9.24, -1.53, 35.82], [-3.96, 7.64, 35.82], [-4.13, 7.61, 32.75], [-9.25, -1.57, 32.9], [-9.53, -1.56, 29.73], [-4.11, 7.69, 30.0], [-2.56, -1.39, 50.53], [-5.33, 10.16, 50.73], [-5.27, 10.32, 47.88], [-2.64, -1.6, 47.76], [-2.61, -1.53, 44.75], [-5.3, 10.25, 44.75], [-5.3, 10.25, 41.77], [-2.61, -1.53, 41.77], [-2.61, -1.53, 38.8], [-5.3, 10.25, 38.8], [-5.3, 10.25, 35.82], [-2.61, -1.53, 35.82], [-2.82, -1.52, 32.71], [-5.33, 10.22, 32.93], [-0.37, -0.16, 29.57], [-2.78, -1.45, 29.96], [-6.54, -0.08, 50.53], [-3.98, 1.0, 50.73], [-3.92, 1.16, 47.88], [-6.62, -0.29, 47.76], [-6.59, -0.22, 44.75], [-3.95, 1.09, 44.75], [-3.95, 1.09, 41.77], [-6.59, -0.22, 41.77], [-6.59, -0.22, 38.8], [-3.95, 1.09, 38.8], [-3.95, 1.09, 35.82], [-6.59, -0.22, 35.82], [-6.74, -0.36, 32.75], [-4.0, 1.12, 32.8], [-4.27, 1.17, 29.94], [-6.64, -0.28, 29.86], [-9.2, 5.16, 50.53], [-6.65, 6.24, 50.73], [-6.59, 6.39, 47.88], [-9.28, 4.94, 47.76], [-9.26, 5.02, 44.75], [-6.61, 6.33, 44.75], [-6.61, 6.33, 41.77], [-9.26, 5.02, 41.77], [-9.26, 5.02, 38.8], [-6.61, 6.33, 38.8], [-6.61, 6.33, 35.82], [-9.26, 5.02, 35.82], [-9.38, 4.95, 32.66], [-6.66, 6.36, 32.88], [-7.01, 6.41, 29.78], [-9.29, 4.96, 29.88], [-7.85, -4.0, 50.53], [-5.3, -2.93, 50.73], [-5.24, -2.77, 47.88], [-7.93, -4.22, 47.76], [-7.91, -4.14, 44.75], [-5.26, -2.84, 44.75], [-5.26, -2.84, 41.77], [-7.91, -4.14, 41.77], [-7.91, -4.14, 38.8], [-5.26, -2.84, 38.8], [-5.26, -2.84, 35.82], [-7.91, -4.14, 35.82], [-8.12, -4.15, 32.92], [-5.28, -2.86, 32.84], [-5.44, -3.21, 29.5], [-8.0, -4.25, 29.87], [-10.52, 1.23, 50.53], [-7.96, 2.31, 50.73], [-7.9, 2.47, 47.88], [-10.6, 1.02, 47.76], [-10.57, 1.09, 44.75], [-7.92, 2.4, 44.75], [-7.92, 2.4, 41.77], [-10.57, 1.09, 41.77], [-10.57, 1.09, 38.8], [-7.92, 2.4, 38.8], [-7.92, 2.4, 35.82], [-10.57, 1.09, 35.82], [-10.78, 0.99, 32.78], [-7.95, 2.38, 32.78], [-8.16, 2.11, 29.96], [-10.68, 0.95, 30.03]], "largest_force_eV_per_A": 0.072}, "notes_on_the_results": {"warnings": ["The joined cell has next to no gap in r²SCAN, so the offsets depend on how the states there are filled."]}, "run_times": ["structure search with the learned potential PET-MAD and D3 (226 atoms): 248 s on 16 vCPUs (Intel Xeon).", "r²SCAN+rVV10 potentials and edges of a bulk crystal in our DFT code, 2 runs (2 to 7 atoms): 3 to 7 s each on 16 vCPUs (AMD EPYC, Intel Xeon).", "HSE06 band edges of a bulk crystal in our DFT code, 2 runs (2 to 7 atoms): 5 to 8 s each on 16 vCPUs (AMD EPYC).", "r²SCAN+rVV10 relaxation of a slab in our DFT code, 3 runs (98 to 226 atoms): 161 to 2,047 s each on 16 vCPUs (Intel Xeon).", "r²SCAN+rVV10 single point of a slab in our DFT code, 3 runs (98 to 226 atoms): 124 to 760 s each on 16 vCPUs (Intel Xeon)."]}